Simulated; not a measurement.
{"material": "F-43m CdTe(110) on P6₃mc CdSe(10-10)", "family": "junctions of semiconductors and insulators", "design": {"substrate": "CdSe", "film": "CdTe", "fit": 1}, "method": "One abrupt interface between two stoichiometric slabs in vacuum, at 0 K, with the film strained to the substrate. Indices are on the axes of each space group's standard setting. Each crystal was relaxed beforehand in r²SCAN+rVV10 in VASP. The learned potential PET-MAD ranked its faces and endings, and with D3 chose the arrangement, and but for magnetic metals and some other magnets set the film's thinning and inner displacements and each slab's far face, which DFT holds as they are. r²SCAN+rVV10 in our DFT code (PAW, 480 eV, dipole correction) relaxed up to 6 Å on each side of the interface, and the same atoms of each slab alone, for up to three pairs of endings. The values are those of the pair with the highest work of separation less the cost of its two cuts, which is the potential's less what the bare slabs gain in DFT. Band edges are those of the unstrained bulk crystals in HSE06, plus any spin–orbit shift from r²SCAN in VASP, lined up by the atoms' potentials in each slab's middle, and followed to the interface along any field there.", "check_against_measurements": {"summary": "The valence offsets were compared with published measurements on 103 pairs, whatever face was measured, and the conduction offsets on 40, many of them derived from measured gaps. They were 0.91 and 0.93 eV off (root mean square). Half of the valence offsets were within 0.38 eV, but 19 missed by over 1 eV, and the worst by 3.9 eV. Sorted afterwards, those with a face that is said to be made neutral by a partly filled plane, or with a warning of a field, did no better than predicting no change, and those with a gap of over 6 eV were about 1.2 eV off. The work and the dipole are unchecked. About a fifth of the library was added after this comparison: most of its magnets, ordered alloys and semimetals, every crystal of over 24 atoms, and those with Pr, Nd or a noble gas.", "properties": {"valence offset": {"bar": "missed, with a mean error in a change of 0.92 eV, against a bar of 0.35 and 1.76 for predicting no change", "least_change_taken_as_resolved": "0.95 eV"}, "conduction offset": {"bar": "missed, with a mean error in a change of 0.70 eV, against a bar of 0.35 and 1.42 for predicting no change", "least_change_taken_as_resolved": "0.95 eV"}}}, "known_limit": "Our DFT code often warns that a k-mesh, which is shifted off Γ, lacks the crystal's symmetry. For 107 bulk crystals with that warning, the HSE06 gaps were within 0.1 eV of VASP's. Its effect on the slabs is untested.", "warnings": ["Nothing tests how far the two crystals would react in time, or whether this interface could be grown. Other faces, endings or oxygen contents can give very different values."], "substrate": {"formula": "CdSe", "space_group": "P6_3mc", "lattice_lengths_A": [4.328, 4.328, 7.049], "face": "(10-10)", "cells_in_the_ending": 1, "outer_planes_before_relaxing": "CdSe, CdSe at 1.2 Å", "on_the_relaxed_bare_face": "each element's outermost atom lies at a depth of 0.0 Å for Se and 0.8 Å for Cd", "hse06_gap_eV": 1.46, "r2scan_rvv10_gap_without_spin_orbit_coupling_eV": 1.08, "spin_orbit_coupling_included": true, "bare_ionisation_energy_eV": 6.23, "bare_electron_affinity_eV": 4.77}, "film": {"formula": "CdTe", "space_group": "F-43m", "lattice_lengths_A": [6.527, 6.527, 6.527], "face": "(110)", "cells_in_the_ending": 1, "outer_planes_before_relaxing": "CdTe, CdTe at 2.3 Å", "on_the_relaxed_bare_face": "each element's outermost atom lies at a depth of 0.0 Å for Te and 0.8 Å for Cd", "note": "The lattice lengths are the unstrained crystal's, and the bare levels the strained film's.", "hse06_gap_eV": 1.29, "r2scan_rvv10_gap_without_spin_orbit_coupling_eV": 1.17, "spin_orbit_coupling_included": true, "bare_ionisation_energy_eV": 5.45, "bare_electron_affinity_eV": 4.16}, "fit": "5 cells of CdTe(110) on 5 of CdSe(10-10), with [1-1-2] along [1-21-3], in 152.5 Å² and 220 atoms; the film is strained by +3.6% and −2.2% in the plane and −0.8% along its normal", "values": {"valence_offset_eV": 0.46, "conduction_offset_eV": 0.29, "work_of_separation_J_per_m2": 0.25, "shortest_distance_across_A": 2.83, "interface_dipole_eV": -0.32, "alignment": "staggered (type II), with the lower conduction edge in CdSe and the higher valence edge in CdTe"}, "standard_errors": {}, "definitions": {"valence_offset_eV": "The film's valence edge less the substrate's.", "conduction_offset_eV": "The film's conduction edge less the substrate's.", "work_of_separation_J_per_m2": "The energy to part the interface into two relaxed slabs, with the film still strained.", "shortest_distance_across_A": "The shortest distance between an atom of the substrate and one of the film.", "interface_dipole_eV": "How far joining raises the film's levels against the substrate's, from where a common vacuum level puts them."}, "search": ["the learned potential PET-MAD, with D3's dispersion, relaxed 32 placings, and has a work of separation of 0.26 J/m² for this one", "CdSe ends, before relaxing and in one cell of its face, in CdSe, CdSe at 1.2 Å", "CdTe ends, before relaxing and in one cell of its face, in CdTe, CdTe at 2.3 Å"], "other_endings": [], "bonding": "shortest distance across 2.83 Å (Cd–Se, the film's atom first); contacts within 1.17 times their covalent radii and 0.7 Å of both atoms' shortest: Cd–Se 2.0 per nm² at 2.83–3.00 Å, Te–Cd 2.0 per nm² at 2.84–2.95 Å", "structure": {"cell_A": [[4.328, 7.049, 0.0], [-17.314, 7.049, 0.0], [0.0, 0.0, 57.6]], "symbols": "Cd Se Cd Se Cd Se Cd Se Cd Se Cd Se Cd Se Cd Se Cd Se Cd Se Cd Se Cd Se Cd Se Cd Se Cd Se Cd Se Cd Se Cd Se Cd Se Cd Se Cd Se Cd Se Cd Se Cd Se Cd Se Cd Se Cd Se Cd Se Cd Se Cd Se Cd Se Cd Se Cd Se Cd Se Cd Se Cd Se Cd Se Cd Se Cd Se Cd Se Cd Se Cd Se Cd Se Cd Se Cd Se Cd Se Cd Se Cd Se Cd Se Cd Se Cd Se Cd Se Cd Se Cd Se Cd Se Cd Se Cd Se Cd Se Cd Se Cd Se Cd Te Cd Te Cd Te Cd Te Cd Te Cd Te Cd Te Cd Te Cd Te Cd Te Cd Te Cd Te Cd Te Cd Te Cd Te Cd Te Cd Te Cd Te Cd Te Cd Te Cd Te Cd Te Cd Te Cd Te Cd Te Cd Te Cd Te Cd Te Cd Te Cd Te Cd Te Cd Te Cd Te Cd Te Cd Te Cd Te Cd Te Cd Te Cd Te Cd Te Cd Te Cd Te Cd Te Cd Te Cd Te Cd Te Cd Te Cd Te Cd Te Cd Te", "substrate_atoms": 120, "positions_from_the_learned_potential_A": [[-15.15, 6.54, 7.88], [-10.82, 11.2, 7.04], [-12.99, 10.57, 8.39], [-12.98, 7.85, 8.51], [-12.98, 7.0, 11.03], [-8.66, 11.4, 10.95], [-10.82, 10.57, 12.22], [-10.82, 7.92, 12.22], [-15.15, 7.05, 14.72], [-10.82, 11.44, 14.72], [-12.99, 10.57, 15.97], [-12.99, 7.92, 15.97], [-12.99, 7.05, 18.47], [-8.66, 11.44, 18.47], [-10.82, 10.57, 19.72], [-10.82, 7.92, 19.72], [-15.15, 7.05, 22.22], [-10.82, 11.44, 22.22], [-12.97, 10.7, 23.49], [-12.99, 8.04, 23.31], [-12.81, 6.96, 25.66], [-8.76, 11.36, 25.86], [-10.89, 10.22, 27.11], [-10.91, 7.64, 27.27], [-10.82, 6.54, 7.88], [-6.49, 11.2, 7.04], [-8.66, 10.57, 8.39], [-8.66, 7.85, 8.51], [-8.66, 7.0, 11.03], [-8.66, 4.35, 10.95], [-6.49, 10.57, 12.22], [-6.49, 7.92, 12.22], [-10.82, 7.05, 14.72], [-6.49, 11.44, 14.72], [-8.66, 10.57, 15.97], [-8.66, 7.92, 15.97], [-8.66, 7.05, 18.47], [-8.66, 4.39, 18.47], [-6.49, 10.57, 19.72], [-6.49, 7.92, 19.72], [-10.82, 7.05, 22.22], [-6.49, 11.44, 22.22], [-8.66, 10.48, 23.37], [-8.65, 7.85, 23.5], [-8.63, 7.21, 26.1], [-8.48, 4.47, 25.91], [-6.42, 10.49, 26.49], [-6.49, 8.09, 27.44], [-6.49, 6.54, 7.88], [-6.49, 4.15, 7.04], [-4.33, 10.57, 8.39], [-4.33, 7.85, 8.51], [-4.33, 7.0, 11.03], [-4.33, 4.35, 10.95], [-6.49, 3.52, 12.22], [-2.16, 7.92, 12.22], [-6.49, 7.05, 14.72], [-6.49, 4.39, 14.72], [-4.33, 10.57, 15.97], [-4.33, 7.92, 15.97], [-4.33, 7.05, 18.47], [-4.33, 4.39, 18.47], [-6.49, 3.52, 19.72], [-2.16, 7.92, 19.72], [-6.49, 7.05, 22.22], [-6.49, 4.39, 22.22], [-4.31, 10.55, 23.43], [-4.36, 7.89, 23.51], [-4.49, 6.96, 26.01], [-4.45, 4.29, 26.14], [-6.64, 2.96, 27.03], [-2.12, 7.42, 27.0], [2.17, 6.54, 7.88], [2.16, 4.15, 7.04], [0.0, 3.52, 8.39], [0.0, 0.8, 8.51], [-12.98, 14.05, 11.03], [-12.99, 11.4, 10.95], [-15.15, 10.57, 12.22], [-15.15, 7.92, 12.22], [2.16, 7.05, 14.72], [2.16, 4.39, 14.72], [0.0, 3.52, 15.97], [0.0, 0.87, 15.97], [-12.99, 14.1, 18.47], [-12.99, 11.44, 18.47], [-15.15, 10.57, 19.72], [-15.15, 7.92, 19.72], [2.16, 7.05, 22.22], [2.16, 4.39, 22.22], [-0.01, 3.38, 23.36], [-0.02, 0.75, 23.63], [-0.1, 0.07, 26.32], [-12.95, 11.49, 26.04], [-15.09, 10.12, 26.52], [-14.9, 7.65, 27.12], [-2.16, 6.54, 7.88], [-2.16, 4.15, 7.04], [-4.33, 3.52, 8.39], [0.0, 7.85, 8.51], [0.0, 7.0, 11.03], [-0.0, 4.35, 10.95], [-2.16, 3.52, 12.22], [2.16, 7.92, 12.22], [-2.16, 7.05, 14.72], [-2.16, 4.39, 14.72], [-4.33, 3.52, 15.97], [0.0, 7.92, 15.97], [-0.0, 7.05, 18.47], [-0.0, 4.39, 18.47], [-2.16, 3.52, 19.72], [2.16, 7.92, 19.72], [-2.16, 7.05, 22.22], [-2.16, 4.39, 22.22], [-4.33, 3.62, 23.56], [0.01, 8.01, 23.34], [0.1, 6.99, 25.72], [0.05, 4.29, 25.85], [-2.13, 3.58, 27.26], [1.89, 7.96, 27.43], [-4.48, 8.33, 49.75], [-6.58, 9.94, 50.56], [-6.17, 5.06, 48.17], [-2.53, 9.33, 48.04], [-4.05, 8.54, 45.8], [-6.46, 10.0, 45.8], [-7.94, 9.25, 43.51], [-2.56, 9.3, 43.51], [-4.05, 8.54, 41.22], [-6.46, 10.0, 41.22], [-6.21, 5.02, 38.93], [-2.56, 9.3, 38.93], [-4.05, 8.54, 36.64], [-6.46, 10.0, 36.64], [-6.21, 5.02, 34.35], [-2.56, 9.3, 34.35], [-3.96, 8.75, 31.95], [-6.47, 9.95, 32.01], [-6.47, 5.15, 30.61], [-2.21, 9.54, 29.88], [-2.74, 4.1, 49.75], [-4.85, 5.71, 50.56], [-0.11, 7.88, 48.17], [-0.79, 5.1, 48.04], [-2.32, 4.31, 45.8], [-4.73, 5.77, 45.8], [-6.21, 5.02, 43.51], [-0.83, 5.07, 43.51], [-2.32, 4.31, 41.22], [-4.73, 5.77, 41.22], [-0.15, 7.84, 38.93], [-0.83, 5.07, 38.93], [-2.32, 4.31, 36.64], [-4.73, 5.77, 36.64], [-0.15, 7.84, 34.35], [-0.83, 5.07, 34.35], [-2.32, 4.2, 32.07], [-4.5, 5.98, 32.28], [-0.06, 7.62, 29.46], [-0.99, 4.89, 29.65], [-12.27, 9.74, 49.75], [-14.37, 11.35, 50.56], [-13.96, 6.47, 48.17], [-10.32, 10.74, 48.04], [-11.84, 9.95, 45.8], [-14.25, 11.41, 45.8], [1.58, 3.61, 43.51], [-10.35, 10.71, 43.51], [-11.84, 9.95, 41.22], [-14.25, 11.41, 41.22], [-14.0, 6.43, 38.93], [-10.35, 10.71, 38.93], [-11.84, 9.95, 36.64], [-14.25, 11.41, 36.64], [-14.0, 6.43, 34.35], [-10.35, 10.71, 34.35], [-11.7, 9.95, 31.94], [-14.22, 11.31, 32.06], [-14.34, 6.62, 29.86], [-10.09, 10.82, 29.76], [3.32, 6.92, 49.75], [-3.12, 1.49, 50.56], [1.62, 3.65, 48.17], [-16.38, 7.92, 48.04], [3.74, 7.13, 45.8], [-3.0, 1.54, 45.8], [-0.15, 7.84, 43.51], [-16.41, 7.89, 43.51], [3.74, 7.13, 41.22], [-3.0, 1.54, 41.22], [1.58, 3.61, 38.93], [-16.41, 7.89, 38.93], [3.74, 7.13, 36.64], [-3.0, 1.54, 36.64], [1.58, 3.61, 34.35], [-16.41, 7.89, 34.35], [3.51, 7.07, 32.29], [-3.16, 1.49, 31.98], [1.05, 3.22, 30.51], [-16.89, 7.69, 29.93], [-10.54, 5.51, 49.75], [-12.64, 7.12, 50.56], [-7.9, 9.29, 48.17], [-8.59, 6.51, 48.04], [-10.11, 5.72, 45.8], [-12.52, 7.18, 45.8], [-14.0, 6.43, 43.51], [-8.62, 6.48, 43.51], [-10.11, 5.72, 41.22], [-12.52, 7.18, 41.22], [-7.94, 9.25, 38.93], [-8.62, 6.48, 38.93], [-10.11, 5.72, 36.64], [-12.52, 7.18, 36.64], [-7.94, 9.25, 34.35], [-8.62, 6.48, 34.35], [-10.19, 5.72, 32.07], [-12.56, 7.25, 31.99], [-7.97, 8.84, 29.88], [-8.8, 6.19, 29.72]], "relaxed_positions_A": [[-15.15, 6.54, 7.88], [-10.82, 11.2, 7.04], [-12.99, 10.57, 8.39], [-12.98, 7.85, 8.51], [-12.98, 7.0, 11.03], [-8.66, 11.4, 10.95], [-10.82, 10.57, 12.22], [-10.82, 7.92, 12.22], [-15.15, 7.05, 14.72], [-10.82, 11.44, 14.72], [-12.99, 10.57, 15.97], [-12.99, 7.92, 15.97], [-12.99, 7.05, 18.47], [-8.66, 11.44, 18.47], [-10.82, 10.57, 19.72], [-10.82, 7.92, 19.72], [-15.15, 7.05, 22.22], [-10.82, 11.44, 22.22], [-12.97, 10.71, 23.51], [-12.98, 8.05, 23.29], [-12.82, 6.96, 25.64], [-8.75, 11.37, 25.85], [-10.88, 10.23, 27.1], [-10.93, 7.65, 27.25], [-10.82, 6.54, 7.88], [-6.49, 11.2, 7.04], [-8.66, 10.57, 8.39], [-8.66, 7.85, 8.51], [-8.66, 7.0, 11.03], [-8.66, 4.35, 10.95], [-6.49, 10.57, 12.22], [-6.49, 7.92, 12.22], [-10.82, 7.05, 14.72], [-6.49, 11.44, 14.72], [-8.66, 10.57, 15.97], [-8.66, 7.92, 15.97], [-8.66, 7.05, 18.47], [-8.66, 4.39, 18.47], [-6.49, 10.57, 19.72], [-6.49, 7.92, 19.72], [-10.82, 7.05, 22.22], [-6.49, 11.44, 22.22], [-8.66, 10.47, 23.37], [-8.65, 7.85, 23.51], [-8.63, 7.2, 26.11], [-8.49, 4.47, 25.91], [-6.43, 10.48, 26.51], [-6.49, 8.08, 27.45], [-6.49, 6.54, 7.88], [-6.49, 4.15, 7.04], [-4.33, 10.57, 8.39], [-4.33, 7.85, 8.51], [-4.33, 7.0, 11.03], [-4.33, 4.35, 10.95], [-6.49, 3.52, 12.22], [-2.16, 7.92, 12.22], [-6.49, 7.05, 14.72], [-6.49, 4.39, 14.72], [-4.33, 10.57, 15.97], [-4.33, 7.92, 15.97], [-4.33, 7.05, 18.47], [-4.33, 4.39, 18.47], [-6.49, 3.52, 19.72], [-2.16, 7.92, 19.72], [-6.49, 7.05, 22.22], [-6.49, 4.39, 22.22], [-4.31, 10.55, 23.44], [-4.35, 7.89, 23.5], [-4.49, 6.96, 26.01], [-4.45, 4.29, 26.15], [-6.64, 2.96, 27.02], [-2.11, 7.42, 26.98], [2.17, 6.54, 7.88], [2.16, 4.15, 7.04], [0.0, 3.52, 8.39], [0.0, 0.8, 8.51], [-12.98, 14.05, 11.03], [-12.99, 11.4, 10.95], [-15.15, 10.57, 12.22], [-15.15, 7.92, 12.22], [2.16, 7.05, 14.72], [2.16, 4.39, 14.72], [0.0, 3.52, 15.97], [0.0, 0.87, 15.97], [-12.99, 14.1, 18.47], [-12.99, 11.44, 18.47], [-15.15, 10.57, 19.72], [-15.15, 7.92, 19.72], [2.16, 7.05, 22.22], [2.16, 4.39, 22.22], [-0.01, 3.38, 23.37], [-0.02, 0.75, 23.62], [-0.09, 0.09, 26.31], [-12.96, 11.5, 26.06], [-15.09, 10.12, 26.54], [-14.9, 7.64, 27.1], [-2.16, 6.54, 7.88], [-2.16, 4.15, 7.04], [-4.33, 3.52, 8.39], [0.0, 7.85, 8.51], [0.0, 7.0, 11.03], [-0.0, 4.35, 10.95], [-2.16, 3.52, 12.22], [2.16, 7.92, 12.22], [-2.16, 7.05, 14.72], [-2.16, 4.39, 14.72], [-4.33, 3.52, 15.97], [0.0, 7.92, 15.97], [0.0, 7.05, 18.47], [0.0, 4.39, 18.47], [-2.16, 3.52, 19.72], [2.16, 7.92, 19.72], [-2.16, 7.05, 22.22], [-2.16, 4.39, 22.22], [-4.33, 3.63, 23.57], [0.01, 8.02, 23.32], [0.12, 7.0, 25.71], [0.05, 4.29, 25.86], [-2.13, 3.57, 27.27], [1.89, 7.96, 27.43], [-4.48, 8.33, 49.75], [-6.58, 9.94, 50.56], [-6.17, 5.06, 48.17], [-2.53, 9.33, 48.05], [-4.05, 8.54, 45.8], [-6.46, 10.0, 45.8], [-7.94, 9.25, 43.51], [-2.56, 9.3, 43.51], [-4.05, 8.54, 41.22], [-6.46, 10.0, 41.22], [-6.21, 5.02, 38.93], [-2.56, 9.3, 38.93], [-4.05, 8.54, 36.64], [-6.46, 10.0, 36.64], [-6.21, 5.02, 34.35], [-2.56, 9.3, 34.35], [-3.96, 8.75, 31.95], [-6.48, 9.96, 32.01], [-6.47, 5.16, 30.63], [-2.22, 9.56, 29.88], [-2.75, 4.1, 49.75], [-4.85, 5.71, 50.56], [-0.11, 7.88, 48.17], [-0.79, 5.1, 48.05], [-2.32, 4.31, 45.8], [-4.73, 5.77, 45.8], [-6.21, 5.02, 43.51], [-0.83, 5.07, 43.51], [-2.32, 4.31, 41.22], [-4.73, 5.77, 41.22], [-0.15, 7.84, 38.93], [-0.83, 5.07, 38.93], [-2.32, 4.31, 36.64], [-4.73, 5.77, 36.64], [-0.15, 7.84, 34.35], [-0.83, 5.07, 34.35], [-2.31, 4.18, 32.07], [-4.49, 5.97, 32.28], [-0.09, 7.65, 29.43], [-1.01, 4.9, 29.65], [-12.27, 9.74, 49.75], [-14.38, 11.35, 50.56], [-13.96, 6.47, 48.17], [-10.32, 10.74, 48.05], [-11.84, 9.95, 45.8], [-14.25, 11.41, 45.8], [1.58, 3.61, 43.51], [-10.35, 10.71, 43.51], [-11.84, 9.95, 41.22], [-14.25, 11.41, 41.22], [-14.0, 6.43, 38.93], [-10.35, 10.71, 38.93], [-11.84, 9.95, 36.64], [-14.25, 11.41, 36.64], [-14.0, 6.43, 34.35], [-10.35, 10.71, 34.35], [-11.7, 9.96, 31.94], [-14.23, 11.32, 32.05], [-14.35, 6.63, 29.87], [-10.09, 10.83, 29.76], [3.31, 6.92, 49.75], [-3.12, 1.48, 50.56], [1.62, 3.65, 48.17], [-16.38, 7.92, 48.05], [3.74, 7.13, 45.8], [-3.0, 1.54, 45.8], [-0.15, 7.84, 43.51], [-16.41, 7.89, 43.51], [3.74, 7.13, 41.22], [-3.0, 1.54, 41.22], [1.58, 3.61, 38.93], [-16.41, 7.89, 38.93], [3.74, 7.13, 36.64], [-3.0, 1.54, 36.64], [1.58, 3.61, 34.35], [-16.41, 7.89, 34.35], [3.5, 7.07, 32.3], [-3.17, 1.48, 31.97], [1.04, 3.23, 30.5], [-16.89, 7.69, 29.93], [-10.54, 5.51, 49.75], [-12.64, 7.12, 50.56], [-7.9, 9.29, 48.17], [-8.59, 6.51, 48.05], [-10.11, 5.72, 45.8], [-12.52, 7.18, 45.8], [-14.0, 6.43, 43.51], [-8.62, 6.48, 43.51], [-10.11, 5.72, 41.22], [-12.52, 7.18, 41.22], [-7.94, 9.25, 38.93], [-8.62, 6.48, 38.93], [-10.11, 5.72, 36.64], [-12.52, 7.18, 36.64], [-7.94, 9.25, 34.35], [-8.62, 6.48, 34.35], [-10.19, 5.72, 32.08], [-12.56, 7.25, 31.99], [-7.99, 8.84, 29.88], [-8.81, 6.19, 29.73]], "largest_force_eV_per_A": 0.02}, "run_times": ["structure search with the learned potential PET-MAD and D3 (220 atoms): 235 s on 16 vCPUs (AMD EPYC).", "r²SCAN+rVV10 potentials and edges of a bulk crystal in our DFT code, 2 runs (2 to 4 atoms): 4 to 6 s each on 16 vCPUs (AMD EPYC).", "HSE06 band edges of a bulk crystal in our DFT code, 2 runs (2 to 4 atoms): 9 to 26 s each on 16 vCPUs (AMD EPYC, Intel Xeon).", "r²SCAN+rVV10 relaxation of a slab in our DFT code (220 atoms): 592 s on 60 vCPUs (Intel Xeon).", "r²SCAN+rVV10 single point of a slab in our DFT code (220 atoms): 925 s on 60 vCPUs (Intel Xeon).", "r²SCAN+rVV10 relaxation of a slab in our DFT code, 2 runs (100 to 120 atoms): 124 to 136 s each on 16 vCPUs (AMD EPYC, Intel Xeon).", "r²SCAN+rVV10 single point of a slab in our DFT code, 2 runs (100 to 120 atoms): 186 to 223 s each on 16 vCPUs (AMD EPYC, Intel Xeon).", "r²SCAN+rVV10 relaxation of a slab in our DFT code, with no result as it stopped with an error, 2 runs: 384 to 431 s each on 16 vCPUs (Intel Xeon)."]}